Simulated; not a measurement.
{"formula": "Y2Pt4In3Si", "space_group": "P-4m2", "property": "Bader charges", "method": {"name": "r²SCAN, with Bader's analysis of the density", "program": "our DFT code", "known_error": "In our tests on over 100 crystals, our DFT code's and VASP's mean charges of an element differed by 0.01 e in the median, and by about 0.3 e at most, in perchlorates, where our DFT code's match a calculation with all the electrons."}, "notes": ["Sites are numbered by element in the order of the structure's list, and are given only where an element's atoms differ by 0.05 e or more.", "A Bader charge is not an oxidation state: in a salt it's usually smaller, and in an alloy it also counts how the atoms share the space.", "Our own script averages the atoms' charges, and gives any maximum of the density on a bond between two like atoms of a non-metal or metalloid to those atoms.", "Electrons between the atoms, as in an electride, count as an atom's unless the density has a maximum there.", "The values leave out spin–orbit coupling."], "structure": {"cell": {"a": 4.216, "c": 11.528}, "sites": [["Y", "2g", 0, 0.5, 0.2723], ["Pt", "1a", 0, 0, 0], ["Pt", "1b", 0.5, 0.5, 0], ["Pt", "2g", 0, 0.5, 0.6325], ["In", "1c", 0.5, 0.5, 0.5], ["In", "2g", 0, 0.5, 0.8592], ["Si", "1d", 0, 0, 0.5]], "relaxed_in": "r²SCAN", "starting_structure": "a guess, made by putting other elements into a known structure and scaling its cell"}, "values": {"mean_charges_e": {"Y": 1.81, "Pt": -1.31, "In": 0.46, "Si": 0.24}, "charges_of_unlike_sites_e": {"Pt1": -0.87, "Pt2": -0.87, "Pt3": -1.75, "In1": 0.59, "In2": 0.39}, "mean_basin_volumes_Å3": {"Y": 16.6, "Pt": 25.2, "In": 18.4, "Si": 16.0}}, "ground_state": {"method": "r²SCAN", "program": "our DFT code", "energy_above_hull_meV_per_atom": 229, "magnetic_order": "none"}, "run_times": {"this_property": ["Our DFT code, r²SCAN single point with Bader charges (10 atoms, 432 k-points): 34 s on 4 vCPUs (AMD EPYC)."]}}